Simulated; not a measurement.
{"formula": "Sr2Ni2Au", "space_group": "Immm", "property": "magnetic ground state among collinear orders", "method": {"name": "r²SCAN", "program": "dft", "known_error": "On metals of V to Ni other than oxides and halides in our tests, it told rightly whether a magnet has a net moment or is an antiferromagnet in 82 of 96, made strong magnets' net moments 14% too large on average, and gave moments to 13 of 22 that have no magnetic order. Its competing phases and elements may have used any of our builds. Put on one zero, their energies agreed within 0.13 meV per atom in nine of ten, but about one magnetic run in fifty ended in another state."}, "notes": ["The moments are spins alone, and a site's is that within a sphere whose radius is about 0.4 of its atom's shortest bond.", "The values leave out spin–orbit coupling."], "caution": "Some of these results are doubtful; see the notes after them.", "structure": {"cell": {"a": 4.492, "b": 5.276, "c": 9.161}, "sites": [["Sr", "4i", 0, 0, 0.3027], ["Ni", "4g", 0, 0.2627, 0], ["Au", "2b", 0, 0.5, 0.5]], "relaxed_in": "r²SCAN", "starting_structure": "a guess, made by putting other elements into a known structure and scaling its cell"}, "values": {"magnetic_order": "ferromagnetic", "kind_of_order_is_decided_in_this_method": false, "net_moment_μB_per_formula_unit": 0.09, "magnetisation_T": 0.01, "site_moments_μB": {"Ni": 0.06}, "spin_polarisation_at_fermi_level_percent": -8, "list_of_orders": [{"order": "parallel spins", "energy_meV_per_magnetic_atom": 0}, {"order": "no moments", "energy_meV_per_magnetic_atom": 1.0}]}, "ground_state": {"method": "r²SCAN", "program": "dft", "energy_above_hull_meV_per_atom": 142}, "notes_on_the_results": {"notes": ["By their coarse meshes of k-points, the list's energies can be several meV off.", "The polarisation is averaged over about 0.1 eV, and is negative since it favours the minority spin.", "The magnetic order is undecided, since the lowest states are too close to rank with confidence. The values are for one of them. DFT often gives a metal weak moments that the real one lacks, so this one's may not be real.", "No state is clearly lower than this one, of those found from seven collinear starts. The list's distances and energies, per Ni, are from rougher runs with fewer k-points, on the structure relaxed from parallel spins. With the full k-points, and relaxed only where that promised a gain, the best other state lies 0.2 meV per Ni higher. One rougher run, whose opposed spins are slight within the atomic spheres, ended 0.2 meV per Ni below parallel spins, and isn't counted among the other states."]}}